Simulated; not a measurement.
{"series": "Adsorption of the monoaminosilanes on hydroxylated monoclinic HfO₂(001), with 7.6 bridging OH per nm²", "what_changes": "the amino group", "about": "These values are gathered from the members' own records, and the series may have further members that aren't given here. A pair of members is compared in the methods that have both. The methods disagree on it if two put it in opposite orders, each by more than any stated margin, and it's otherwise too close to tell if one is within that margin. Signs are counted likewise. A percentage is null where the mean size is within the margin. Agreement between methods doesn't show that they're right.", "quantities": [{"quantity": "adsorption energy, in eV", "methods_and_checks": ["Plane-wave PAW DFT, with one adsorbate in a periodic slab's cell. A learned potential proposed the poses, r²SCAN+rVV10 relaxed the best, and the other functionals took its lowest structure, which they relaxed again on metals and left as it was elsewhere, so another form may be lower in them. Each value is for the lowest structure found in which the adsorbate stays whole, counted from the clean slab and the free adsorbate, and is negative for binding. A member that reacted in every start, or in effect in its lowest structure, is missing. Reactions weren't searched for and no barrier was calculated, so a member with no remark on a lower product may be only metastable too. Members can also differ in their cell, as each one's coverage shows, and unlike surfaces in their slab's thickness and in how fully they're ended."], "members": [{"member": "SiH3(NMe2)", "note": "0.9 per nm²; N bonded to the surface's Hf at 2.32 Å, with 1 Si–N bond much stretched; its class is unchecked against measurements; its own record has a doubt", "r²SCAN+rVV10": -1.01, "rev-vdW-DF2": -0.67, "RPBE-D3": -0.55, "HSE06-D3": -1.09, "ωB97M-V": -1.06}, {"member": "SiH3(NiPr2)", "note": "0.9 per nm²; H bonded to the surface's Hf at 2.00 Å, hydrogen-bonded; its class is unchecked against measurements", "r²SCAN+rVV10": -1.07, "rev-vdW-DF2": -0.79, "RPBE-D3": -0.7, "HSE06-D3": -1.26, "ωB97M-V": -1.08}, {"member": "SiH3(NSi2H6)", "note": "0.9 per nm²; H bonded to the surface's Hf at 1.97 Å; its class is unchecked against measurements", "r²SCAN+rVV10": -1.01, "rev-vdW-DF2": -0.68, "RPBE-D3": -0.55, "HSE06-D3": -1.28, "ωB97M-V": -1.03}], "agreement": {"margin": 0.05, "all methods": {"on_each_member's_sign": {"agree": 3, "disagree": 0}, "on_each_pair's_order": {"agree": 0, "disagree": 0, "too_close_to_tell": 3}}, "rev-vdW-DF2 against r²SCAN+rVV10": {"on_each_member's_sign": {"agree": 3, "disagree": 0}, "on_each_pair's_order": {"agree": 2, "disagree": 0, "too_close_to_tell": 1}, "mean_difference": 0.317, "mean_absolute_difference_as_percent_of_the_mean_size": 30.7, "mean_absolute_difference_in_changes_between_members_as_percent_of_their_mean_size": null}, "RPBE-D3 against r²SCAN+rVV10": {"on_each_member's_sign": {"agree": 3, "disagree": 0}, "on_each_pair's_order": {"agree": 2, "disagree": 0, "too_close_to_tell": 1}, "mean_difference": 0.43, "mean_absolute_difference_as_percent_of_the_mean_size": 41.7, "mean_absolute_difference_in_changes_between_members_as_percent_of_their_mean_size": null}, "HSE06-D3 against r²SCAN+rVV10": {"on_each_member's_sign": {"agree": 3, "disagree": 0}, "on_each_pair's_order": {"agree": 1, "disagree": 0, "too_close_to_tell": 2}, "mean_difference": -0.18, "mean_absolute_difference_as_percent_of_the_mean_size": 17.5, "mean_absolute_difference_in_changes_between_members_as_percent_of_their_mean_size": null}, "ωB97M-V against r²SCAN+rVV10": {"on_each_member's_sign": {"agree": 3, "disagree": 0}, "on_each_pair's_order": {"agree": 0, "disagree": 0, "too_close_to_tell": 3}, "mean_difference": -0.0267, "mean_absolute_difference_as_percent_of_the_mean_size": 2.6, "mean_absolute_difference_in_changes_between_members_as_percent_of_their_mean_size": null}}}]}